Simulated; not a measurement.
{"formula": "ZnSb2F12", "space_group": "P-1", "property": "infrared spectrum", "method": {"name": "r²SCAN+rVV10, from the harmonic vibrations at Γ and the Born charges, with the response to a field in r²SCAN", "program": "dft", "known_error": "In our tests of r²SCAN on 200 measured infrared and Raman lines of 41 crystals, half of the frequencies were within 1.6% and nine in ten within 7%, soft ones worst, but no intensity was compared with a measurement."}, "notes": ["By symmetry, the optical modes are 21Ag, seen in Raman spectra alone; and 21Au, seen in infrared spectra alone.", "Only a few kinds of bond are examined in naming a mode's motion, so it may also stretch others.", "The lines are at their harmonic, transverse frequencies. Stability away from Γ wasn't calculated. Intensities are areas, averaged over directions and for a mole of the formula as it's written. A relative one has the largest as 100, and is null where symmetry forbids the line. Only the main shares of the kinetic energy are given.", "The values leave out spin–orbit coupling.", "The remaining notes are on the crystal's structure and ground state.", "The gap of a halide in r²SCAN+rVV10 is typically 25 to 35% too narrow, by our tests."], "values": {"infrared_active_lines": 21, "strongest_line_cm-1": 585, "its_intensity_km_per_mol": 425, "total_intensity_km_per_mol": 2925, "highest_polar_longitudinal_frequency_cm-1": 724, "lines": [{"frequency_cm-1": 78, "symmetry": "Ag", "relative_intensity": null, "raman_active": true, "kinetic_energy": "F 53%, Sb 47%"}, {"frequency_cm-1": 83, "symmetry": "Ag", "relative_intensity": null, "raman_active": true, "kinetic_energy": "Sb 51%, F 49%"}, {"frequency_cm-1": 92, "symmetry": "Au", "relative_intensity": 3, "raman_active": false, "kinetic_energy": "F 77%, Zn 21%"}, {"frequency_cm-1": 97, "symmetry": "Ag", "relative_intensity": null, "raman_active": true, "kinetic_energy": "Sb 51%, F 49%"}, {"frequency_cm-1": 103, "symmetry": "Au", "relative_intensity": 0, "raman_active": false, "kinetic_energy": "F 91%"}, {"frequency_cm-1": 111, "symmetry": "Au", "relative_intensity": 3, "raman_active": false, "kinetic_energy": "F 87%"}, {"frequency_cm-1": 126, "symmetry": "Ag", "relative_intensity": null, "raman_active": true, "kinetic_energy": "F 93%"}, {"frequency_cm-1": 133, "symmetry": "Ag", "relative_intensity": null, "raman_active": true, "kinetic_energy": "F 98%"}, {"frequency_cm-1": 160, "symmetry": "Au", "relative_intensity": 16, "raman_active": false, "kinetic_energy": "F 80%, Zn 19%"}, {"frequency_cm-1": 162, "symmetry": "Au", "relative_intensity": 22, "raman_active": false, "kinetic_energy": "F 53%, Zn 45%"}, {"frequency_cm-1": 167, "symmetry": "Ag", "relative_intensity": null, "raman_active": true, "kinetic_energy": "F 94%"}, {"frequency_cm-1": 174, "symmetry": "Au", "relative_intensity": 26, "raman_active": false, "kinetic_energy": "F 64%, Zn 36%"}, {"frequency_cm-1": 189, "symmetry": "Ag", "relative_intensity": null, "raman_active": true, "kinetic_energy": "F 97%"}, {"frequency_cm-1": 190, "symmetry": "Au", "relative_intensity": 10, "raman_active": false, "kinetic_energy": "F 71%, Zn 23%"}, {"frequency_cm-1": 202, "symmetry": "Au", "relative_intensity": 23, "raman_active": false, "kinetic_energy": "F 63%, Zn 22%"}, {"frequency_cm-1": 206, "symmetry": "Ag", "relative_intensity": null, "raman_active": true, "kinetic_energy": "F 98%"}, {"frequency_cm-1": 216, "symmetry": "Ag", "relative_intensity": null, "raman_active": true, "kinetic_energy": "F 91%"}, {"frequency_cm-1": 228, "symmetry": "Au", "relative_intensity": 30, "raman_active": false, "kinetic_energy": "F 87%"}, {"frequency_cm-1": 249, "symmetry": "Au", "relative_intensity": 38, "raman_active": false, "kinetic_energy": "F 71%, Sb 23%"}, {"frequency_cm-1": 259, "symmetry": "Au", "relative_intensity": 24, "raman_active": false, "kinetic_energy": "F 66%, Sb 25%"}, {"frequency_cm-1": 260, "symmetry": "Ag", "relative_intensity": null, "raman_active": true, "kinetic_energy": "F 78%, Sb 22%"}, {"frequency_cm-1": 271, "symmetry": "Au", "relative_intensity": 11, "raman_active": false, "kinetic_energy": "F 90%"}, {"frequency_cm-1": 281, "symmetry": "Ag", "relative_intensity": null, "raman_active": true, "kinetic_energy": "F 90%"}, {"frequency_cm-1": 284, "symmetry": "Ag", "relative_intensity": null, "raman_active": true, "kinetic_energy": "F 87%"}, {"frequency_cm-1": 300, "symmetry": "Ag", "relative_intensity": null, "raman_active": true, "kinetic_energy": "F 99%"}, {"frequency_cm-1": 303, "symmetry": "Au", "relative_intensity": 22, "raman_active": false, "kinetic_energy": "F 63%, Zn 25%"}, {"frequency_cm-1": 314, "symmetry": "Ag", "relative_intensity": null, "raman_active": true, "kinetic_energy": "F 95%"}, {"frequency_cm-1": 324, "symmetry": "Au", "relative_intensity": 34, "raman_active": false, "kinetic_energy": "F 79%"}, {"frequency_cm-1": 333, "symmetry": "Ag", "relative_intensity": null, "raman_active": true, "kinetic_energy": "F 89%"}, {"frequency_cm-1": 340, "symmetry": "Au", "relative_intensity": 17, "raman_active": false, "kinetic_energy": "F 84%"}, {"frequency_cm-1": 480, "symmetry": "Ag", "relative_intensity": null, "raman_active": true, "kinetic_energy": "F 97%", "motion": "stretches Sb–F"}, {"frequency_cm-1": 490, "symmetry": "Ag", "relative_intensity": null, "raman_active": true, "kinetic_energy": "F 97%", "motion": "stretches Sb–F"}, {"frequency_cm-1": 513, "symmetry": "Au", "relative_intensity": 59, "raman_active": false, "kinetic_energy": "F 97%", "motion": "stretches Sb–F"}, {"frequency_cm-1": 524, "symmetry": "Au", "relative_intensity": 54, "raman_active": false, "kinetic_energy": "F 98%", "motion": "stretches Sb–F"}, {"frequency_cm-1": 585, "symmetry": "Au", "relative_intensity": 100, "raman_active": false, "kinetic_energy": "F 91%", "motion": "stretches Sb–F"}, {"frequency_cm-1": 628, "symmetry": "Ag", "relative_intensity": null, "raman_active": true, "kinetic_energy": "F 96%", "motion": "stretches Sb–F"}, {"frequency_cm-1": 676, "symmetry": "Ag", "relative_intensity": null, "raman_active": true, "kinetic_energy": "F 85%", "motion": "stretches Sb–F"}, {"frequency_cm-1": 678, "symmetry": "Au", "relative_intensity": 61, "raman_active": false, "kinetic_energy": "F 88%", "motion": "stretches Sb–F"}, {"frequency_cm-1": 680, "symmetry": "Au", "relative_intensity": 71, "raman_active": false, "kinetic_energy": "F 86%", "motion": "stretches Sb–F"}, {"frequency_cm-1": 681, "symmetry": "Ag", "relative_intensity": null, "raman_active": true, "kinetic_energy": "F 84%, Sb 16%", "motion": "stretches Sb–F"}, {"frequency_cm-1": 692, "symmetry": "Au", "relative_intensity": 63, "raman_active": false, "kinetic_energy": "F 86%", "motion": "stretches Sb–F"}, {"frequency_cm-1": 707, "symmetry": "Ag", "relative_intensity": null, "raman_active": true, "kinetic_energy": "F 82%, Sb 18%", "motion": "stretches Sb–F"}]}, "structure": {"cell": {"a": 4.925, "b": 5.368, "c": 8.499, "alpha": 74.48, "beta": 89.79, "gamma": 62.98}, "sites": [["Zn", "1a", 0, 0, 0], ["Sb", "2i", 0.2621, 0.5117, 0.7331], ["F", "2i", -0.0002, 0.7324, 0.8714], ["F", "2i", 0.036, 0.2588, 0.4489], ["F", "2i", 0.068, 0.2632, 0.8011], ["F", "2i", 0.4539, 0.7454, 0.7134], ["F", "2i", 0.4595, 0.7435, 0.061], ["F", "2i", 0.4606, 0.7447, 0.3698]], "relaxed_in": "r²SCAN+rVV10", "starting_structure": "a guess, made by putting other elements into another crystal's structure, and relaxing or resizing it with learned potentials"}, "ground_state": {"method": "r²SCAN+rVV10", "program": "dft", "energy_above_hull_meV_per_atom": 0, "magnetic_order": "none"}, "notes_on_the_results": {"notes": ["The Born charges, as means over directions and each element's atoms, are 2.43 for Zn, 4.21 for Sb and −0.90 for F. A line's dipole needn't follow from the mean Born charges, since their principal values run from −1.79 to −0.61 for F."]}, "run_times": {"this_property": ["r²SCAN+rVV10 finite-difference Γ-point phonons with their ground state (15 atoms, 60 k-points): 63 s on 16 vCPUs (AMD EPYC).", "r²SCAN DFPT permittivity and Born charges with their ground state (15 atoms, 60 k-points, further k-points of its own for the field's response): 17 s on 16 vCPUs (AMD EPYC).", "Together these used 21 vCPU-minutes."]}}